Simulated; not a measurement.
{"what": "One Ar atom of 25 eV hits Si₀.₅Ge₀.₅(100)-(2×1), with one H on each dimer atom, along the normal, as an ion from a plasma would", "aimed_at": "point 1 of an evenly scattered sequence", "series": "Other records change one of the energy, the projectile, the angle, the aim and the surface.", "method": "Born–Oppenheimer dynamics on r²SCAN forces from plane-wave PAW DFT in VASP, at a cutoff of 400 eV, with the PAW files Si_GW, Ge_d, H_GW and Ar_GW, the Γ point, Gaussian smearing of 0.08 eV and no dipole correction. Our script moved the atoms by velocity Verlet, with a varying time step. The slab was relaxed in r²SCAN, to forces of 0.04 eV/Å, and starts at rest, with no thermal or zero-point motion. The Ar arrives as a neutral atom with 25 eV far from the surface, and stands for an ion that has been neutralised on its way in. The atoms at the slab's back are on weak springs, with friction and a mass of at least 16 daltons, so that they take up the shock as a deep solid would. Atoms over 6.3 Å to the side of the first contact have a weaker friction, which takes up what would have spread sideways, unless the projectile has touched them or they're off their sites. Spin-polarised states are tried as atoms come loose. They're also tried every 70 steps while a bond is broken. From 226 fs on, up to 32 more trials come every four steps while a recoil of B, C, N, O, S, Se, Mo or W that has been torn from its bonds has no moment, or has come back with a high spin (when a lower one is tried), and up to 20 of them every ten steps while a bond is broken and there's no spin. A torn recoil counts as loose. If a trial's state is lower, and the atom or group that gains the moment is loose, that gets the difference back as motion, having been pulled back by too high a state. Otherwise the difference is lost. Whatever comes clear of the slab is taken out of the cell, and its energy is corrected for the rest of its way by calculating it and the slab apart. The run ends 60 fs after the last atom had 1 eV or was on its way out, or at a limit of time or steps. It goes on for up to 510 fs after the hardest collision while a halogen, or a projectile heavier than He, is driven in and most of the energy is potential, since it may then rebound. If a bond has changed, an atom other than H is over 2 Å from its place, or the slab has gained or lost an atom, it's then relaxed with its back held, which is a sudden quench.", "surface": "The slab was cut from the bulk crystal, with 7 atomic layers and an H-capped back. The lowest 2 layers and their H are held. The alloy is one random arrangement, with each layer half Ge and every dimer Si–Ge, whereas Ge gathers at a real face. For this impact it was repeated sideways, to 2 times the area. The cell is Ge₅₆Si₅₆H₄₈, over 245 Å², and 10.6 Å thick. Here only 64 atoms count as its back, and the rest are free.", "known_errors": "This is one trajectory, and no yield or mean. The first collision changes smoothly with the aim and the energy, but what leaves and what damage stays can change wholly with a shift of a few tenths of an Å, as a real surface's vibrations would bring. The surface is undamaged, where one under a plasma is soon disordered. The electrons stay in their ground state, so an ion's neutralisation energy and any heating of the electrons are left out. Along the part of its path that lies no more than 1 Å outside the slab, Lindhard and Scharff's formula puts the projectile's loss to them at 1.9 eV (8% of its energy), which is only a rough guide for so slow an atom. The usual cells' sizes and frictions were tested with the learned potential NEP89 and a ZBL repulsion, on 780 impacts of Ar at 25 to 75 eV on 13 surfaces, against cells of about 800 to 1,500 atoms, which for the amorphous ones were wider but no deeper. The projectile's fate was the same in 97%, and the energy that it kept differed by a mean 0.4% of the impact's. Where either cell lost an atom off its top, both lost as many in about 70%. The counts of broken bonds differed by 28% of their mean. This sort of impact hasn't been checked against measurements.", "doubts": ["Some of these results are doubtful; see the notes after them."], "depths": "Depths count down from the host's top, which is the highest atom of its own elements in the slab at rest, outside any loose molecule, and are negative above that. Bonds are judged by distance.", "first_atoms_near_the_line_of_flight_in_r²SCAN": [{"atom": "H", "depth_Å": -1.45, "off_the_line_by_Å": 0.67, "bonded_to": "1 Ge", "its_shortest_bond_Å": 1.54, "Bader_charge_e": -0.28}, {"atom": "Ge", "depth_Å": 0.0, "off_the_line_by_Å": 1.18, "bonded_to": "2 Ge, 1 Si and 1 H", "its_shortest_bond_Å": 1.54, "Bader_charge_e": 0.21}, {"atom": "Ge", "depth_Å": 1.22, "off_the_line_by_Å": 1.96, "bonded_to": "3 Ge and 1 Si", "its_shortest_bond_Å": 2.39, "Bader_charge_e": -0.14}, {"atom": "Si", "depth_Å": 3.93, "off_the_line_by_Å": 1.56, "bonded_to": "3 Ge and 1 Si", "its_shortest_bond_Å": 2.37, "Bader_charge_e": 0.27}], "the_hardest_collision": {"about": "The step with the greatest force on the projectile, before anything had left. Its potential energy counts from the slab at rest and the projectile far away, and is a single point in each method on r²SCAN's structures. ", "fs": 37.7, "depth_Å": -0.77, "nearest_atom": "Ge", "distance_Å": 1.92, "r²SCAN_force_eV_per_Å": 11.7, "the_projectile's_kinetic_energy_eV": 12.74, "potential_energy_eV": {"r²SCAN": 9.56, "r²SCAN+rVV10": 9.38, "PBEsol": 8.73, "RPBE": 9.88, "HSE06": 9.89}, "the_methods'_spread": "1.16 eV, which is 5% of the impact's energy"}, "afterwards": {"about": "The slab was relaxed in r²SCAN to forces of 0.03 eV/Å, which can leave a few tenths of an eV of strain. The lasting energy is that of this slab, and of each atom or group that was taken out, relaxed and at rest, over the untouched slab's and the free projectile's. The other methods' are single points on r²SCAN's structures. One k-point couples the damage to its periodic images, so each method's value includes +0.03 eV, by which a shifted 2×2 mesh changes r²SCAN's on the same structures.", "lasting_energy_eV (negative is downhill)": {"r²SCAN": 9.26, "r²SCAN+rVV10": 9.07, "PBEsol": 8.47, "RPBE": 9.3}, "methods_on_its_sign": "they agree", "starting_places_with_no_like_atom_within_1_Å": "1 H", "net_moment_before_and_after_μB": [0.0, 1.0], "the_projectile's_place": "2.51 -2.37 -2.50"}, "starting_structure": {"about": "36 atoms at and beneath the first contact, relaxed in r²SCAN. All places are in Cartesian Å, with x and y from the aim, and z from the host's top. The line of flight crosses x = y = 0 at z = 3.44.", "cell": [[11.067, 11.067, 0.0], [-11.067, 11.067, 0.0], [0.0, 0.0, 24.6]], "r²SCAN_gap_on_these_k-points_eV": 1.47, "atoms": ["H -0.34 0.57 1.45", "H 5.37 0.11 1.42", "H -5.70 0.11 1.42", "H -0.15 -5.32 1.39", "H -0.15 5.74 1.39", "H 2.34 3.24 1.37", "H -2.81 3.08 1.35", "H -3.18 -2.37 1.34", "H 2.71 -2.47 1.31", "Ge -0.75 0.91 0.00", "Ge -5.27 -0.23 -0.02", "Ge 5.80 -0.23 -0.02", "Si 2.00 3.64 -0.03", "Ge 0.27 5.38 -0.04", "Ge 0.27 -5.69 -0.04", "Si -2.46 2.67 -0.05", "Si -3.53 -1.95 -0.05", "Si 3.05 -2.89 -0.09", "Ge -4.30 1.67 -1.21", "Ge -1.70 -0.97 -1.22", "Ge 3.83 4.58 -1.23", "Si 1.26 -3.87 -1.24", "Ge 1.11 1.83 -1.30", "Si -1.54 4.43 -1.31", "Si -4.45 -3.70 -1.32", "Si 4.00 -1.13 -1.33", "Ge -0.19 -2.42 -2.52", "Si 2.58 0.35 -2.58", "Ge -2.99 0.36 -2.80", "Si -0.25 3.13 -2.80", "Si 1.19 -1.01 -3.93", "Ge -1.62 -3.81 -3.99", "Si 3.91 1.72 -4.02", "Si -1.59 1.75 -4.10", "Ge -4.41 -1.03 -4.17", "Ge -0.20 0.33 -5.37"]}, "notes_on_the_results": {"doubts": ["The run reached its limit of steps at 421 fs, while an atom was still fast or loose or might rebound, so more might yet have happened."]}, "run_times": ["r²SCAN relaxation in VASP (160 atoms): 742 s on 32 vCPUs (AMD EPYC).", "single points of a free atom or molecule in VASP, in several spin states (r²SCAN), 2 runs (1 atoms): 30 to 32 s each on 16 vCPUs (AMD EPYC).", "a leg of a r²SCAN trajectory in VASP, 11 runs (161 atoms): 3,242 to 14,942 s each on 32 vCPUs (AMD EPYC, Intel Xeon).", "single points in VASP (r²SCAN, r²SCAN+rVV10, PBEsol, RPBE), 3 runs (160 to 161 atoms): 790 to 1,094 s each on 32 vCPUs (AMD EPYC, Intel Xeon).", "single points of a free atom or molecule in VASP, in several spin states (r²SCAN, r²SCAN+rVV10, PBEsol, RPBE), 2 runs (1 atoms): 54 to 65 s each on 16 vCPUs (AMD EPYC).", "r²SCAN relaxation in VASP, after an impact (160 atoms): 4,367 s on 32 vCPUs (AMD EPYC).", "single point in VASP (r²SCAN), 2 runs (160 atoms): 877 to 2,002 s each on 32 vCPUs (AMD EPYC).", "r²SCAN single point in VASP, with Bader's charges by critic2 (160 atoms): 314 s on 32 vCPUs (AMD EPYC).", "single points in VASP (r²SCAN, HSE06), 2 runs (160 to 161 atoms): 2,337 to 3,164 s each on 32 vCPUs (Intel Xeon).", "single points of a free atom or molecule in VASP, in several spin states (r²SCAN, HSE06) (1 atoms): 52 s on 16 vCPUs (AMD EPYC)."]}